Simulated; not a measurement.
{"material": "P-3m1 SrZn₂As₂(0001) on P6₃/m Si₃N₄(0001)", "family": "junctions of semiconductors and insulators", "design": {"substrate": "Si3N4", "film": "SrZn2As2", "fit": 1}, "method": "One abrupt interface between two stoichiometric slabs in vacuum, at 0 K, with the film strained to the substrate. Indices are on the axes of each space group's standard setting. Each crystal was relaxed beforehand in r²SCAN+rVV10 in VASP. The learned potential PET-MAD ranked its faces and endings, and with D3 chose the arrangement, and but for magnetic metals and some other magnets set the film's thinning and inner displacements and each slab's far face, which DFT holds as they are. r²SCAN+rVV10 in our DFT code (PAW, 480 eV, dipole correction) relaxed up to 6 Å on each side of the interface, and the same atoms of each slab alone, for up to three pairs of endings. The values are those of the pair with the highest work of separation less the cost of its two cuts, which is the potential's less what the bare slabs gain in DFT. Band edges are those of the unstrained bulk crystals in HSE06, plus any spin–orbit shift from r²SCAN in VASP, lined up by the atoms' potentials in each slab's middle, and followed to the interface along any field there.", "check_against_measurements": {"summary": "The valence offsets were compared with published measurements on 103 pairs, whatever face was measured, and the conduction offsets on 40, many of them derived from measured gaps. They were 0.91 and 0.93 eV off (root mean square). Half of the valence offsets were within 0.38 eV, but 19 missed by over 1 eV, and the worst by 3.9 eV. Sorted afterwards, those with a face that is said to be made neutral by a partly filled plane, or with a warning of a field, did no better than predicting no change, and those with a gap of over 6 eV were about 1.2 eV off. The work and the dipole are unchecked. About a fifth of the library was added after this comparison: most of its magnets, ordered alloys and semimetals, every crystal of over 24 atoms, and those with Pr, Nd or a noble gas.", "properties": {"valence offset": {"bar": "missed, with a mean error in a change of 0.92 eV, against a bar of 0.35 and 1.76 for predicting no change", "least_change_taken_as_resolved": "0.95 eV"}, "conduction offset": {"bar": "missed, with a mean error in a change of 0.70 eV, against a bar of 0.35 and 1.42 for predicting no change", "least_change_taken_as_resolved": "0.95 eV"}}}, "warnings": ["Nothing tests how far the two crystals would react in time, or whether this interface could be grown. Other faces, endings or oxygen contents can give very different values."], "substrate": {"formula": "Si3N4", "space_group": "P6_3/m", "lattice_lengths_A": [7.597, 7.597, 2.903], "face": "(0001)", "cells_in_the_ending": 1, "outer_planes_before_relaxing": "Si₃N₄, Si₃N₄ at 1.5 Å, Si₃N₄ at 2.9 Å", "on_the_relaxed_bare_face": "each element's outermost atom lies at a depth of 0.0 Å for N and 0.5 Å for Si", "hse06_gap_eV": 5.79, "r2scan_rvv10_gap_without_spin_orbit_coupling_eV": 4.97, "spin_orbit_coupling_included": false, "bare_ionisation_energy_eV": 6.82, "bare_electron_affinity_eV": 1.03}, "film": {"formula": "SrZn2As2", "space_group": "P-3m1", "lattice_lengths_A": [4.202, 4.202, 7.247], "face": "(0001)", "cells_in_the_ending": 1, "outer_planes_before_relaxing": "Zn, As at 0.7 Å, Sr at 2.7 Å", "on_the_relaxed_bare_face": "each element's outermost atom lies at a depth of 0.0 Å for Zn, 0.3 Å for As and 2.4 Å for Sr", "note": "The lattice lengths are the unstrained crystal's, and the bare levels the strained film's.", "hse06_gap_eV": 1.09, "r2scan_rvv10_gap_without_spin_orbit_coupling_eV": 0.73, "spin_orbit_coupling_included": true, "bare_ionisation_energy_eV": 4.78, "bare_electron_affinity_eV": 3.69}, "fit": "3 cells of SrZn₂As₂(0001) on 1 of Si₃N₄(0001), with [1-100] along [11-20], in 50.0 Å² and 151 atoms; the film is strained by +4.4% and +4.4% in the plane and −2.6% along its normal", "values": {"valence_offset_eV": 0.44, "conduction_offset_eV": -4.27, "work_of_separation_J_per_m2": 2.45, "shortest_distance_across_A": 1.89, "interface_dipole_eV": -1.6, "alignment": "straddling (type I), with the lower conduction edge in SrZn₂As₂ and the higher valence edge in SrZn₂As₂"}, "standard_errors": {}, "definitions": {"valence_offset_eV": "The film's valence edge less the substrate's.", "conduction_offset_eV": "The film's conduction edge less the substrate's.", "work_of_separation_J_per_m2": "The energy to part the interface into two relaxed slabs, with the film still strained.", "shortest_distance_across_A": "The shortest distance between an atom of the substrate and one of the film.", "interface_dipole_eV": "How far joining raises the film's levels against the substrate's, from where a common vacuum level puts them."}, "search": ["the learned potential PET-MAD, with D3's dispersion, relaxed 32 placings, and has a work of separation of 2.54 J/m² for this one", "Si₃N₄ ends, before relaxing and in one cell of its face, in Si₃N₄, Si₃N₄ at 1.5 Å, Si₃N₄ at 2.9 Å", "SrZn₂As₂ ends, before relaxing and in one cell of its face, in Zn, As at 0.7 Å, Sr at 2.7 Å"], "other_endings": [], "bonding": "shortest distance across 1.89 Å (Zn–N, the film's atom first); contacts within 1.17 times their covalent radii and 0.7 Å of both atoms' shortest: Zn–N 6.0 per nm² at 1.89 Å, As–Si 6.0 per nm² at 2.50 Å", "structure": {"cell_A": [[7.597, 0.0, 0.0], [-3.799, 6.579, 0.0], [0.0, 0.0, 60.48]], "symbols": "Si Si Si N N N N Si Si Si N N N N Si Si Si N N N N Si Si Si N N N N Si Si Si N N N N Si Si Si N N N N Si Si Si N N N N Si Si Si N N N N Si Si Si N N N N Si Si Si N N N N Si Si Si N N N N Si Si Si N N N N Si Si Si N N N N Zn As Sr As Zn Zn As Sr As Zn Zn As Sr As Zn Zn As Sr As Zn Zn As Sr As Zn Zn As Sr As Zn Zn As Sr As Zn Zn As Sr As Zn Zn As Sr As Zn Zn As Sr As Zn Zn As Sr As Zn Zn As Sr As Zn", "substrate_atoms": 91, "positions_from_the_learned_potential_A": [[0.04, 2.71, 8.04], [-1.48, 5.19, 8.04], [1.43, 5.27, 8.04], [-0.0, 4.39, 7.57], [1.41, 1.93, 7.77], [4.76, 4.4, 7.77], [5.22, 0.26, 7.77], [3.98, 3.91, 9.17], [5.19, 1.18, 9.17], [2.23, 1.5, 9.17], [3.8, 2.19, 9.23], [2.34, 4.55, 9.27], [-1.04, 2.27, 9.27], [-1.32, 6.34, 9.27], [-0.19, 2.65, 10.74], [-1.41, 5.41, 10.74], [1.59, 5.1, 10.74], [-0.0, 4.39, 10.69], [1.38, 1.91, 10.69], [4.76, 4.43, 10.69], [5.25, 0.24, 10.69], [4.01, 3.91, 12.15], [5.18, 1.16, 12.15], [2.21, 1.52, 12.15], [3.8, 2.19, 12.16], [2.42, 4.6, 12.17], [-1.02, 2.19, 12.17], [-1.39, 6.37, 12.17], [-0.22, 2.67, 13.61], [-1.38, 5.43, 13.61], [1.59, 5.06, 13.61], [-0.0, 4.39, 13.61], [1.37, 1.97, 13.61], [4.82, 4.41, 13.61], [5.2, 0.2, 13.61], [4.01, 3.91, 15.06], [5.18, 1.15, 15.06], [2.21, 1.52, 15.06], [3.8, 2.19, 15.06], [2.43, 4.61, 15.06], [-1.02, 2.17, 15.06], [-1.41, 6.38, 15.06], [-0.22, 2.67, 16.51], [-1.38, 5.43, 16.51], [1.59, 5.06, 16.51], [-0.0, 4.39, 16.51], [1.37, 1.97, 16.51], [4.82, 4.41, 16.51], [5.2, 0.2, 16.51], [4.01, 3.91, 17.96], [5.18, 1.15, 17.96], [2.21, 1.52, 17.96], [3.8, 2.19, 17.96], [2.43, 4.61, 17.96], [-1.02, 2.17, 17.96], [-1.41, 6.38, 17.96], [-0.22, 2.67, 19.42], [-1.38, 5.43, 19.42], [1.59, 5.06, 19.42], [-0.0, 4.39, 19.42], [1.37, 1.97, 19.42], [4.82, 4.41, 19.42], [5.2, 0.2, 19.42], [4.01, 3.91, 20.87], [5.18, 1.15, 20.87], [2.21, 1.52, 20.87], [3.8, 2.19, 20.89], [2.42, 4.6, 20.85], [-1.02, 2.18, 20.86], [-1.4, 6.38, 20.86], [-0.22, 2.67, 22.31], [-1.38, 5.43, 22.31], [1.6, 5.06, 22.31], [0.0, 4.39, 22.33], [1.37, 1.96, 22.3], [4.81, 4.42, 22.3], [5.22, 0.2, 22.3], [4.05, 3.91, 23.79], [5.16, 1.12, 23.79], [2.19, 1.55, 23.79], [3.8, 2.19, 23.9], [2.43, 4.52, 23.73], [-1.09, 2.22, 23.73], [-1.33, 6.42, 23.73], [-0.26, 2.68, 25.17], [-1.34, 5.47, 25.17], [1.61, 5.01, 25.17], [0.0, 4.39, 25.27], [1.25, 1.98, 25.11], [4.89, 4.51, 25.11], [5.26, 0.09, 25.11], [2.54, 4.38, 52.91], [1.27, 6.58, 52.6], [-3.79, 6.58, 50.56], [2.54, 4.39, 48.64], [5.07, 0.0, 47.96], [2.54, 4.38, 46.09], [1.28, 6.58, 45.42], [0.01, 0.0, 43.49], [2.54, 4.39, 41.58], [5.07, 0.0, 40.9], [2.54, 4.38, 39.03], [1.28, 6.58, 38.35], [0.01, 0.0, 36.43], [2.54, 4.39, 34.52], [5.07, 0.0, 33.84], [2.54, 4.38, 31.97], [5.08, 0.0, 31.29], [-3.8, 6.58, 29.35], [2.41, 4.42, 27.43], [4.82, 0.62, 26.87], [-1.26, 6.58, 52.91], [1.27, 2.19, 52.6], [3.81, 2.19, 50.56], [2.54, 0.0, 48.64], [1.28, 2.2, 47.96], [-1.26, 6.58, 46.09], [1.28, 2.19, 45.42], [3.81, 2.19, 43.49], [2.54, 0.0, 41.58], [1.28, 2.2, 40.9], [-1.26, 6.58, 39.03], [1.28, 2.19, 38.35], [3.81, 2.19, 36.43], [2.54, 0.0, 34.52], [1.28, 2.2, 33.84], [-1.26, 6.58, 31.97], [1.27, 2.18, 31.29], [3.8, 2.19, 29.48], [-1.22, 6.46, 27.43], [1.93, 2.1, 26.87], [-1.26, 2.19, 52.91], [-2.53, 4.38, 52.6], [0.01, 4.39, 50.56], [-1.26, 2.2, 48.64], [-2.52, 4.39, 47.96], [-1.26, 2.19, 46.09], [-2.52, 4.39, 45.42], [0.01, 4.39, 43.49], [-1.26, 2.2, 41.58], [-2.52, 4.39, 40.9], [-1.26, 2.19, 39.03], [-2.52, 4.39, 38.35], [0.01, 4.39, 36.43], [-1.26, 2.2, 34.52], [-2.52, 4.39, 33.84], [-1.26, 2.19, 31.97], [-2.53, 4.39, 31.29], [0.0, 4.39, 29.42], [-1.17, 2.28, 27.43], [4.66, 3.86, 26.87]], "relaxed_positions_A": [[0.04, 2.71, 8.04], [-1.48, 5.19, 8.04], [1.43, 5.27, 8.04], [-0.0, 4.39, 7.57], [1.41, 1.93, 7.77], [4.76, 4.4, 7.77], [5.22, 0.26, 7.77], [3.98, 3.91, 9.17], [5.19, 1.18, 9.17], [2.23, 1.5, 9.17], [3.8, 2.19, 9.23], [2.34, 4.55, 9.27], [-1.04, 2.27, 9.27], [-1.32, 6.34, 9.27], [-0.19, 2.65, 10.74], [-1.41, 5.41, 10.74], [1.59, 5.1, 10.74], [-0.0, 4.39, 10.69], [1.38, 1.91, 10.69], [4.76, 4.43, 10.69], [5.25, 0.24, 10.69], [4.01, 3.91, 12.15], [5.18, 1.16, 12.15], [2.21, 1.52, 12.15], [3.8, 2.19, 12.16], [2.42, 4.6, 12.17], [-1.02, 2.19, 12.17], [-1.39, 6.37, 12.17], [-0.22, 2.67, 13.61], [-1.38, 5.43, 13.61], [1.59, 5.06, 13.61], [0.0, 4.39, 13.61], [1.37, 1.97, 13.61], [4.82, 4.41, 13.61], [5.2, 0.2, 13.61], [4.01, 3.91, 15.06], [5.18, 1.15, 15.06], [2.21, 1.52, 15.06], [3.8, 2.19, 15.06], [2.43, 4.61, 15.06], [-1.02, 2.17, 15.06], [-1.41, 6.38, 15.06], [-0.22, 2.67, 16.51], [-1.38, 5.43, 16.51], [1.59, 5.06, 16.51], [0.0, 4.39, 16.51], [1.37, 1.97, 16.51], [4.82, 4.41, 16.51], [5.2, 0.2, 16.51], [4.01, 3.91, 17.96], [5.18, 1.15, 17.96], [2.21, 1.52, 17.96], [3.8, 2.19, 17.96], [2.43, 4.61, 17.96], [-1.02, 2.17, 17.96], [-1.41, 6.38, 17.96], [-0.22, 2.67, 19.42], [-1.38, 5.43, 19.42], [1.59, 5.06, 19.42], [0.0, 4.39, 19.42], [1.37, 1.97, 19.42], [4.82, 4.41, 19.42], [5.2, 0.2, 19.42], [4.01, 3.91, 20.87], [5.18, 1.15, 20.87], [2.2, 1.52, 20.87], [3.8, 2.19, 20.9], [2.42, 4.61, 20.86], [-1.02, 2.18, 20.86], [-1.4, 6.38, 20.86], [-0.22, 2.67, 22.32], [-1.38, 5.43, 22.32], [1.59, 5.06, 22.32], [0.0, 4.39, 22.34], [1.37, 1.96, 22.32], [4.81, 4.41, 22.31], [5.22, 0.2, 22.31], [4.04, 3.91, 23.8], [5.17, 1.12, 23.8], [2.19, 1.54, 23.8], [3.8, 2.19, 23.93], [2.42, 4.53, 23.75], [-1.09, 2.22, 23.75], [-1.33, 6.41, 23.75], [-0.25, 2.68, 25.18], [-1.35, 5.46, 25.18], [1.6, 5.02, 25.17], [0.0, 4.39, 25.31], [1.25, 1.97, 25.14], [4.88, 4.51, 25.14], [5.27, 0.1, 25.14], [2.53, 4.39, 52.95], [1.27, 6.58, 52.64], [-3.79, 6.58, 50.6], [2.54, 4.39, 48.68], [5.07, 0.0, 48.0], [2.53, 4.39, 46.13], [1.27, 6.58, 45.46], [0.0, 0.0, 43.54], [2.54, 4.39, 41.62], [5.07, 0.0, 40.94], [2.53, 4.39, 39.07], [1.27, 6.58, 38.4], [0.0, 0.0, 36.48], [2.54, 4.39, 34.56], [5.07, 0.0, 33.88], [2.53, 4.39, 32.01], [5.08, -0.0, 31.33], [-3.8, 6.58, 29.33], [2.42, 4.42, 27.46], [4.79, 0.64, 26.89], [-1.27, 6.58, 52.95], [1.27, 2.19, 52.64], [3.8, 2.19, 50.6], [2.54, 0.0, 48.68], [1.27, 2.2, 48.0], [-1.26, 6.58, 46.13], [1.27, 2.19, 45.46], [3.8, 2.2, 43.54], [2.54, 0.0, 41.62], [1.27, 2.2, 40.94], [-1.26, 6.58, 39.07], [1.27, 2.19, 38.4], [3.8, 2.2, 36.48], [2.54, 0.0, 34.56], [1.27, 2.2, 33.88], [-1.26, 6.58, 32.01], [1.26, 2.18, 31.33], [3.8, 2.19, 29.52], [-1.23, 6.46, 27.46], [1.96, 2.11, 26.89], [-1.27, 2.19, 52.95], [-2.53, 4.38, 52.64], [0.01, 4.39, 50.6], [-1.26, 2.2, 48.68], [-2.53, 4.39, 48.0], [-1.26, 2.19, 46.13], [-2.53, 4.39, 45.46], [0.0, 4.39, 43.54], [-1.26, 2.2, 41.62], [-2.53, 4.39, 40.94], [-1.26, 2.19, 39.07], [-2.53, 4.39, 38.4], [0.0, 4.39, 36.48], [-1.26, 2.2, 34.56], [-2.53, 4.39, 33.88], [-1.26, 2.19, 32.01], [-2.53, 4.4, 31.33], [0.0, 4.39, 29.43], [-1.18, 2.28, 27.46], [4.65, 3.83, 26.89]], "largest_force_eV_per_A": 0.044}, "run_times": ["structure search with the learned potential PET-MAD and D3 (151 atoms): 606 s on 16 vCPUs (AMD EPYC).", "r²SCAN+rVV10 potentials and edges of a bulk crystal in our DFT code, 2 runs (5 to 14 atoms): 5 to 7 s each on 16 vCPUs (AMD EPYC).", "HSE06 band edges of a bulk crystal in our DFT code, 2 runs (5 to 14 atoms): 7 to 12 s each on 16 vCPUs (AMD EPYC).", "r²SCAN+rVV10 relaxation of a slab in our DFT code, 3 runs (60 to 151 atoms): 51 to 2,170 s each on 16 vCPUs (AMD EPYC, Intel Xeon).", "r²SCAN+rVV10 single point of a slab in our DFT code, 3 runs (60 to 151 atoms): 31 to 187 s each on 16 vCPUs (AMD EPYC)."]}